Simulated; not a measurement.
{"formula": "Mg2Rh4InGe", "space_group": "P4/mmm", "property": "orbital make-up of the electronic states", "method": {"name": "r²SCAN, with Löwdin's projections of the states", "program": "our DFT code", "known_error": "In our tests on 61 crystals, our DFT code and VASP agreed within 0.05 eV on a centre and 1 point on a share nine times in ten, but another choice of orbitals often changes a share by 10 to 60% of itself, and typically moves a centre by 0.1 eV, or by 0.3 for an early metal's d and 0.7 for a metal's p."}, "notes": ["Our DFT code projects the states on free atoms' orbitals, made orthogonal by Löwdin's method, and our own script averages over energy, so counts and shares are approximate.", "A shell's centre is the mean energy of the middle 80% of its filled states, over all its element's atoms, and its marks are the means around their 10% and 90% points. Its count includes its share of the bonds, so a formally empty shell has one too.", "Energies are from the Fermi level, and states are counted down to −12 eV, or −17 for In 5s, In 5p, Ge 4s and Ge 4p. A shell may have gaps between its marks, so its centre is a mean and needn't be a level. Weight in a distant band can pull a mark far out, and the centre too.", "Densities of states are of both spins, and are converged to about 5%, except beside narrow peaks and in dips. Those at the Fermi level are averaged over about 0.1 eV, so beside a steep edge they take in its tail.", "The rest of the states lies in shells that aren't named, such as most elements' outer s, or in no orbital, as between the atoms. Most metals' empty p shells aren't projected on, so their neighbours' counts and shares take in part of that weight.", "These states are calculated without spin–orbit coupling, which would split In 5p."], "values": {"filled_shells": {"Rh 4d": {"electrons_per_atom": 8.6, "centre_eV": -2.49, "lower_mark_eV": -4.5, "upper_mark_eV": -1.1}, "In 5s": {"electrons_per_atom": 1.2, "centre_eV": -6.77, "lower_mark_eV": -7.9, "upper_mark_eV": -2.7}, "In 5p": {"electrons_per_atom": 2.4, "centre_eV": -3.61, "lower_mark_eV": -5.8, "upper_mark_eV": -1.1}, "Ge 4s": {"electrons_per_atom": 1.4, "centre_eV": -9.73, "lower_mark_eV": -10.5, "upper_mark_eV": -5.0}, "Ge 4p": {"electrons_per_atom": 2.9, "centre_eV": -4.38, "lower_mark_eV": -5.8, "upper_mark_eV": -1.6}}, "states_at_the_fermi_level_per_eV_per_atom": 0.2, "mean_states_per_eV_per_atom_in_ranges_from_the_fermi_level": {"−1.5 to 0 eV": 0.72, "−0.3 to 0 eV": 0.24, "0 to 0.3 eV": 0.15, "0 to 1.5 eV": 0.38}, "shares_at_the_fermi_level_percent": {"Rh 4d": 69, "Ge 4p": 8, "In 5p": 7, "In 5s": 2, "Ge 4s": 1, "the rest": 11}, "states_at_the_fermi_level_per_eV_per_atom_of_its_element": {"Rh 4d": 0.28, "In 5s": 0.037, "In 5p": 0.12, "Ge 4s": 0.024, "Ge 4p": 0.14}}, "structure": {"cell": {"a": 4.346, "c": 6.224}, "sites": [["Mg", "1a", 0, 0, 0], ["Mg", "1d", 0.5, 0.5, 0.5], ["Rh", "4i", 0, 0.5, 0.2351], ["In", "1b", 0, 0, 0.5], ["Ge", "1c", 0.5, 0.5, 0]], "relaxed_in": "r²SCAN", "starting_structure": "a guess, made by putting other elements into another crystal's structure, and relaxing or resizing it with learned potentials"}, "ground_state": {"method": "r²SCAN", "program": "our DFT code", "energy_above_hull_meV_per_atom": 0, "magnetic_order": "none"}, "notes_on_the_results": {"notes": ["Within 1.5 eV of the Fermi level the density of states, per eV and atom and averaged over about 0.1 eV, is highest (1.71) at the lower end of that range. Within 1.5 eV of the Fermi level it is lowest (0.15) at +0.15 eV."]}, "run_times": {"this_property": ["Our DFT code, r²SCAN single point with density of states (8 atoms, 384 k-points, 2,475-point k-mesh for the density of states): 30 s on 4 vCPUs (AMD EPYC)."]}}